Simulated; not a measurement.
{"formula": "V3Ru5", "space_group": "Pbam", "property": "Bader charges", "method": {"name": "r²SCAN, with Bader's analysis of the density", "program": "our DFT code", "known_error": "In our tests on over 100 crystals, our DFT code's and VASP's mean charges of an element differed by 0.01 e in the median, and by about 0.3 e at most, in perchlorates, where our DFT code's match a calculation with all the electrons."}, "notes": ["Sites are numbered by element in the order of the structure's list, and are given only where an element's atoms differ by 0.05 e or more.", "A Bader charge is not an oxidation state: in a salt it's usually smaller, and in an alloy it also counts how the atoms share the space.", "Our own script averages the atoms' charges, and gives any maximum of the density on a bond between two like atoms of a non-metal or metalloid to those atoms.", "Electrons between the atoms, as in an electride, count as an atom's unless the density has a maximum there."], "values": {"mean_charges_e": {"V": 1.17, "Ru": -0.7}, "charges_of_unlike_sites_e": {"Ru1": -0.73, "Ru2": -0.6, "Ru3": -0.8}, "mean_basin_volumes_Å3": {"V": 8.9, "Ru": 16.2}}, "structure": {"cell": {"a": 5.202, "b": 10.064, "c": 4.111}, "sites": [["V", "2a", 0, 0, 0], ["V", "4h", 0.1477, 0.359, 0.5], ["Ru", "2c", 0, 0.5, 0], ["Ru", "4g", 0.1346, 0.7699, 0], ["Ru", "4h", 0.1746, 0.109, 0.5]], "relaxed_in": "r²SCAN", "starting_structure": "a guess, made by putting other elements into another crystal's structure, and relaxing or resizing it with learned potentials"}, "ground_state": {"method": "r²SCAN", "program": "our DFT code", "energy_above_hull_meV_per_atom": 0, "magnetic_order": "none"}, "run_times": {"this_property": ["Our DFT code, r²SCAN single point with Bader charges (16 atoms, 432 k-points): 28 s on 16 vCPUs (Intel Xeon)."]}}